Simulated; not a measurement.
{"formula": "Ti4NbGa3", "space_group": "I4/mcm", "property": "magnetic ground state among collinear orders", "method": {"name": "r²SCAN", "program": "dft", "known_error": "On metals with no moment on V to Ni or in an f shell in our tests, it told rightly whether a magnet has a net moment or is an antiferromagnet in 4 of 7, gave moments to 7 of 18 that have no magnetic order, and made weak magnets' moments several times too large. Its competing phases and elements may have used any of our builds. Put on one zero, their energies agreed within 0.13 meV per atom in nine of ten, but about one magnetic run in fifty ended in another state."}, "notes": ["The moments are spins alone, and a site's is that within a sphere whose radius is about 0.4 of its atom's shortest bond.", "The polarisation is averaged over about 0.1 eV.", "r²SCAN can give a metal moments that are too large, or that the real one lacks, and can choose the wrong order."], "caution": "Some of these results are doubtful; see the notes after them.", "values": {"magnetic_order": "ferromagnetic", "kind_of_order_is_decided_in_this_method": false, "net_moment_μB_per_formula_unit": 2.74, "magnetisation_T": 0.24, "site_moments_μB": {"Ti": 0.55, "Nb": -0.11}, "spin_polarisation_at_fermi_level_percent": 1, "list_of_orders": [{"order": "parallel spins", "energy_meV_per_magnetic_atom": 0}, {"order": "spins opposed in none of the Ti–Ti pairs at 2.90 Å, none at 2.96 Å and all at 3.30 Å", "energy_meV_per_magnetic_atom": 1.4}, {"order": "spins opposed in half of the Ti–Ti pairs at 2.90 Å, none at 2.96 Å and half at 3.30 Å (no moment on Nb)", "energy_meV_per_magnetic_atom": 17.5}, {"order": "spins opposed in none of the Ti–Ti pairs at 2.90 Å, half at 2.96 Å and half at 3.30 Å", "energy_meV_per_magnetic_atom": 19.8}]}, "structure": {"cell": {"a": 10.201, "c": 5.046}, "sites": [["Ti", "16k", 0.0761, 0.2231, 0], ["Nb", "4b", 0, 0.5, 0.25], ["Ga", "4a", 0, 0, 0.25], ["Ga", "8h", 0.1669, 0.6669, 0]], "relaxed_in": "r²SCAN", "starting_structure": "a guess, made by putting other elements into another crystal's structure, and relaxing or resizing it with learned potentials"}, "ground_state": {"method": "r²SCAN", "program": "dft", "energy_above_hull_meV_per_atom": 11}, "notes_on_the_results": {"notes": ["By their coarse meshes of k-points, the list's energies can be several meV off.", "The magnetic order is undecided, since the lowest states are too close to rank with confidence. One of them has opposed spins and no net moment, and the values are for another.", "This is the lowest state found from 33 collinear starts. The list's distances and energies, per Ti, are from rougher runs with fewer k-points, on the structure relaxed from parallel spins. With the two compared states relaxed and with the full k-points, the best other state lies 0.2 meV per Ti higher. The list leaves out further states, from +21 up."]}}